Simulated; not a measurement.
{"formula": "SrAu2Te2", "space_group": "I4_1/amd", "property": "effective masses", "method": {"name": "r²SCAN+rVV10 without spin–orbit coupling or phonons, as the bare bands' conductivity masses, averaged over each edge's carriers at 300 K", "program": "The DFT code and BoltzTraP2 26.3.1", "known_error": "In our tests against HSE06 with spin–orbit coupling, r²SCAN's mean masses were 8% off for the electrons of 12 semiconductors and 13% off for the holes of nine, which were mostly too light."}, "notes": ["A carrier's mass is the harmonic mean over directions.", "The distance to the next band is the least at one k-point, among the states within 0.1 eV of the edge.", "Spin–orbit coupling on its heavy atoms can change the masses markedly.", "Spin–orbit coupling splits a degenerate valence top, and can make the holes' density-of-states mass lighter.", "Coordinates of k are in the reciprocal axes of the conventional cell.", "The remaining notes are on the crystal's structure and ground state.", "The gap in r²SCAN+rVV10 is typically 20 to 30% too narrow, by our tests.", "With spin–orbit coupling a gap in r²SCAN+rVV10 is usually too narrow, so it needn't be nearer the real one than the gap without."], "values": {"electron_mass_mₑ": 0.3, "electron_masses_by_direction_mₑ": {"in the ab plane": 0.41, "along c": 0.2}, "electron_density_of_states_mass_mₑ": 0.57, "effective_density_of_conduction_states_at_300_K_per_cm3": 1.1e+19, "conduction_bottom_at": "zone-boundary point k = (0, 0, 1)", "distance_to_the_next_conduction_band_eV": 0.0, "hole_mass_mₑ": 0.58, "hole_masses_by_direction_mₑ": {"in the ab plane": 0.57, "along c": 0.61}, "hole_density_of_states_mass_mₑ": 0.92, "effective_density_of_valence_states_at_300_K_per_cm3": 2.2e+19, "valence_top_at": "zone-boundary point k = (0, 0, 1)", "distance_to_the_next_valence_band_eV": 0.0}, "structure": {"origin_choice": 2, "cell": {"a": 6.636, "c": 14.209}, "sites": [["Sr", "4a", 0, 0.75, 0.125], ["Au", "8d", 0, 0, 0.5], ["Te", "8e", 0, 0.25, 0.1102]], "relaxed_in": "r²SCAN+rVV10", "starting_structure": "a guess, made by putting other elements into a structure that a learned potential had relaxed, and scaling its cell"}, "ground_state": {"method": "r²SCAN+rVV10", "program": "dft", "energy_above_hull_meV_per_atom": 125, "magnetic_order": "none"}, "notes_on_the_results": {"notes": ["Two bands meet at the conduction bottom, to within 5 meV.", "Two bands meet at the valence top, to within 5 meV."]}, "run_times": {"this_property": ["r²SCAN+rVV10 single point with band energies (10 atoms, 32 k-points, bands at 27 k-points): 14 s on 4 vCPUs (AMD EPYC).", "r²SCAN+rVV10 single point with band energies, 5 runs (10 atoms, 32 k-points): from 12 s (bands at 95 k-points) to 20 s (bands at 320 k-points) on 16 vCPUs (AMD EPYC), summing to 79 s.", "BoltzTraP2, band interpolation and Boltzmann transport (10 atoms, 6 bands, 455 irreducible k-points): 10 s on 4 vCPUs (Intel Xeon).", "Together these used 23 vCPU-minutes."]}}